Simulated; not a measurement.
{"formula": "Sr3InAs3", "space_group": "Cmce", "property": "Bader charges", "method": {"name": "r²SCAN+rVV10, with Bader's analysis of the density", "program": "our DFT code", "known_error": "In our tests on over 100 crystals, our DFT code's and VASP's mean charges of an element differed by 0.01 e in the median, and by about 0.3 e at most, in perchlorates, where our DFT code's match a calculation with all the electrons."}, "notes": ["Sites are numbered by element in the order of the structure's list, and are given only where an element's atoms differ by 0.05 e or more.", "A Bader charge is not an oxidation state: in a salt it's usually smaller, and in an alloy it also counts how the atoms share the space.", "Our own script averages the atoms' charges, and gives any maximum of the density on a bond between two like atoms of a non-metal or metalloid to those atoms."], "caution": "The crystal's structure or ground state is in some doubt; see the notes after the results.", "structure": {"cell": {"a": 19.459, "b": 6.799, "c": 12.794}, "sites": [["Sr", "8f", 0, 0.1735, 0.1476], ["Sr", "16g", 0.1778, 0.1832, 0.8688], ["In", "8d", 0.4112, 0, 0], ["As", "8f", 0, 0.2211, 0.3906], ["As", "16g", 0.162, 0.2245, 0.6249]], "relaxed_in": "r²SCAN+rVV10", "starting_structure": "a guess, made by putting other elements into another crystal's structure, and relaxing or resizing it with learned potentials"}, "values": {"mean_charges_e": {"Sr": 1.44, "In": 0.54, "As": -1.62}, "charges_of_unlike_sites_e": {"As1": -1.49, "As2": -1.68}, "mean_basin_volumes_Å3": {"Sr": 21.1, "In": 20.5, "As": 42.6}}, "ground_state": {"method": "r²SCAN+rVV10", "program": "our DFT code", "energy_above_hull_meV_per_atom": 46, "magnetic_order": "none"}, "notes_on_the_results": {"notes": ["The remaining notes are on the crystal's structure and ground state.", "The crystal lies 46 meV per atom above another structure of this formula, one built by analogy with a form of Sr₃InP₃, in space group Pnma.", "At its size, the gap in r²SCAN+rVV10 is typically 20 to 40% too narrow, by our tests, and can be under half the real one."]}, "run_times": {"this_property": ["Our DFT code, r²SCAN+rVV10 single point with Bader charges (28 atoms, 48 k-points): 36 s on 16 vCPUs (Intel Xeon)."]}}